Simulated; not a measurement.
{"formula": "LiAcW2O8", "space_group": "P-1", "property": "Bader charges", "method": {"name": "r²SCAN, with Bader's analysis of the density", "program": "our DFT code", "known_error": "In our tests on over 100 crystals, our DFT code's and VASP's mean charges of an element differed by 0.01 e in the median, and by about 0.3 e at most, in perchlorates, where our DFT code's match a calculation with all the electrons."}, "notes": ["Sites are numbered by element in the order of the structure's list, and are given only where an element's atoms differ by 0.05 e or more.", "A Bader charge is not an oxidation state: in a salt it's usually smaller, and in an alloy it also counts how the atoms share the space.", "Our own script averages the atoms' charges, and gives any maximum of the density on a bond between two like atoms of a non-metal or metalloid to those atoms.", "The values leave out spin–orbit coupling.", "The remaining notes are on the crystal's structure and ground state.", "In a wide-gap oxide of Ti, V, Nb, Ta, Mo or W, the gap in r²SCAN is typically 0 to 15% below the measured edge of absorption, by our tests."], "structure": {"cell": {"a": 7.216, "b": 7.459, "c": 7.776, "alpha": 113.53, "beta": 115.95, "gamma": 90.81}, "sites": [["Li", "2i", 0.2581, 0.1686, 0.5025], ["Ac", "2i", 0.1893, 0.7874, 0.9583], ["W", "2i", 0.2504, 0.7904, 0.5174], ["W", "2i", 0.3611, 0.4048, 0.227], ["O", "2i", 0.0336, 0.7973, 0.5722], ["O", "2i", 0.1437, 0.4968, 0.3075], ["O", "2i", 0.1859, 0.1568, 0.0821], ["O", "2i", 0.1802, 0.8677, 0.3116], ["O", "2i", 0.3013, 0.4878, 0.0314], ["O", "2i", 0.3847, 0.6666, 0.7435], ["O", "2i", 0.4321, 0.0241, 0.7352], ["O", "2i", 0.4855, 0.3279, 0.5137]], "relaxed_in": "r²SCAN", "starting_structure": "a guess, made by putting other elements into another crystal's structure, and relaxing or resizing it with learned potentials"}, "values": {"mean_charges_e": {"Li": 0.91, "Ac": 2.43, "W": 3.08, "O": -1.19}, "charges_of_unlike_sites_e": {"O1": -1.15, "O2": -1.24, "O3": -1.19, "O4": -1.15, "O5": -1.06, "O6": -1.22, "O7": -1.17, "O8": -1.31}, "mean_basin_volumes_Å3": {"Li": 3.6, "Ac": 21.2, "W": 9.2, "O": 15.6}}, "ground_state": {"method": "r²SCAN", "program": "our DFT code", "energy_above_hull_meV_per_atom": 0, "magnetic_order": "none"}, "run_times": {"this_property": ["Our DFT code, r²SCAN single point with Bader charges (24 atoms, 120 k-points): 17 s on 16 vCPUs (AMD EPYC)."]}}